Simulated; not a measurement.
{"material": "amorphous Ge₃₇As₁₇Se₄₆", "family": "chalcogenide glasses", "design": {"Ge": 37, "As": 17, "Sb": 0, "Si": 0, "Ga": 0, "chalcogens": {"Se": 100}}, "nominal_atomic_percent": {"Ge": 37, "As": 17, "Se": 46.0}, "method": "One small cell of this glass, which a learned potential quenched from the melt. r²SCAN-D3 in the DFT code relaxed the atoms without spin, in a cell whose volume the potential had set, and HSE06 was run on the result. A gap lies between a cell's highest filled and lowest empty levels at Γ. The gap without tail states leaves about four orbitals per hundred atoms out of each band. The formation energy is from the elements' crystals, with no correction. The quench is many orders of magnitude faster than any real melt's, and the glass has no hydrogen or pores, so a deposited film may be denser or lighter. This composition may crystallise or unmix when it is really melted. In tests r²SCAN-D3 lowered the potential's resting cells by 20 to 75 meV/atom, so the potential's structures are approximate.", "check_against_measurements": "None of these values has been checked against measurements.", "atoms_in_the_cell": {"As": 14, "Ge": 30, "Se": 37}, "shows_crystalline_order": false, "formation_energy_ev_per_atom": -0.103, "r2scan_gap_ev": 0.645, "r2scan_gap_without_tail_states_ev": 1.496, "hse06_gap_ev": 0.986, "hse06_gap_without_tail_states_ev": 1.914, "relaxation": {"converged": true, "steps": 19, "energy_change_ev": -2.73, "largest_force_left_ev_per_angstrom": 0.036}, "structure_from_the_learned_potential": {"cubic_cell_side_angstrom": 13.105, "positions_angstrom": {"As": [[12.504, 12.532, 3.906], [8.943, 0.441, 8.564], [10.92, 12.029, 0.584], [10.222, 0.891, 12.307], [11.523, 6.487, 9.725], [11.849, 1.794, 4.38], [7.009, 12.664, 9.866], [5.577, 8.933, 1.157], [2.738, 1.478, 3.716], [5.462, 1.219, 8.863], [9.117, 5.552, 1.481], [7.486, 1.089, 3.465], [8.685, 9.469, 11.331], [3.277, 3.3, 11.938]], "Ge": [[10.872, 9.597, 4.303], [4.803, 10.92, 2.39], [8.258, 8.509, 6.405], [12.487, 8.637, 9.038], [2.701, 10.893, 11.055], [7.097, 3.167, 6.357], [9.248, 7.243, 10.315], [0.976, 2.944, 12.894], [3.02, 5.611, 1.185], [6.736, 5.314, 2.221], [5.607, 7.382, 3.114], [1.349, 8.747, 2.63], [5.97, 3.11, 3.172], [10.765, 10.771, 11.59], [5.889, 8.911, 9.008], [8.873, 11.053, 1.433], [1.261, 13.087, 2.411], [12.862, 4.0, 7.278], [6.017, 8.728, 5.202], [0.85, 3.304, 9.42], [6.789, 4.404, 11.413], [9.465, 2.55, 3.68], [3.817, 8.911, 12.382], [6.752, 3.358, 8.911], [11.641, 9.823, 6.857], [1.129, 12.139, 5.786], [2.717, 9.229, 7.519], [0.849, 3.096, 3.823], [7.796, 0.549, 11.984], [3.623, 1.3, 10.507]], "Se": [[4.047, 2.311, 1.901], [5.088, 10.892, 4.776], [1.573, 7.674, 8.84], [5.607, 5.751, 0.129], [8.756, 4.375, 5.047], [12.032, 9.223, 2.195], [3.417, 6.507, 3.484], [9.861, 3.287, 1.446], [1.26, 4.681, 5.541], [1.436, 9.641, 5.533], [0.506, 4.346, 1.759], [9.003, 11.109, 3.791], [12.632, 11.872, 7.623], [10.89, 12.836, 10.227], [1.904, 7.623, 0.119], [9.717, 7.531, 4.779], [2.744, 4.64, 10.019], [4.774, 7.495, 10.665], [4.116, 12.633, 12.003], [3.679, 11.042, 8.723], [9.01, 5.38, 12.017], [12.433, 3.515, 11.273], [1.563, 0.985, 9.325], [8.846, 8.807, 0.554], [7.429, 0.82, 5.853], [5.029, 3.667, 5.307], [6.951, 12.213, 0.657], [2.346, 11.01, 1.749], [9.026, 2.689, 9.399], [11.613, 2.026, 6.745], [11.228, 5.764, 7.486], [6.542, 2.391, 12.734], [4.596, 7.76, 6.974], [0.575, 0.636, 0.226], [9.306, 10.351, 7.481], [12.771, 9.615, 11.269], [7.754, 6.935, 8.424]]}}, "structure_relaxed_by_dft": {"cubic_cell_side_angstrom": 13.105, "positions_angstrom": {"As": [[12.571, 12.604, 3.86], [8.815, 0.638, 8.637], [11.182, 11.799, 0.042], [10.29, 0.846, 12.226], [11.503, 6.572, 9.773], [11.914, 1.823, 4.322], [6.952, 12.685, 9.919], [5.654, 9.197, 1.643], [2.793, 1.603, 3.81], [5.371, 1.093, 8.85], [9.181, 5.808, 1.303], [7.417, 1.135, 3.256], [8.524, 9.431, 10.996], [3.53, 3.409, 11.793]], "Ge": [[10.842, 9.146, 4.157], [5.068, 11.346, 2.803], [8.167, 8.07, 6.441], [12.306, 8.467, 8.487], [2.392, 11.149, 12.456], [7.05, 2.799, 6.448], [9.156, 7.159, 10.154], [1.218, 3.077, 12.926], [3.215, 5.52, 1.113], [6.851, 5.482, 2.307], [5.475, 7.383, 3.249], [1.621, 8.588, 2.656], [6.01, 3.268, 3.218], [10.739, 10.709, 10.964], [5.362, 9.738, 9.055], [9.213, 10.839, 1.09], [1.314, 0.166, 2.435], [12.86, 3.994, 7.342], [5.901, 8.488, 5.426], [0.978, 3.315, 9.459], [6.326, 4.264, 11.656], [9.424, 2.571, 3.657], [3.972, 9.195, 12.865], [6.524, 3.392, 8.852], [11.391, 9.796, 6.548], [0.993, 12.425, 5.996], [2.535, 9.193, 7.336], [0.903, 3.235, 3.813], [7.828, 0.571, 12.042], [3.655, 1.241, 10.591]], "Se": [[4.134, 2.304, 1.979], [5.417, 10.756, 5.181], [1.263, 7.367, 8.136], [5.698, 5.962, 0.264], [8.929, 3.984, 5.452], [12.183, 8.575, 2.302], [3.426, 6.214, 3.497], [10.291, 3.766, 1.763], [1.034, 4.893, 5.529], [1.436, 9.985, 5.41], [0.624, 4.49, 1.767], [9.11, 10.722, 3.458], [11.906, 11.992, 7.138], [10.8, 13.078, 9.992], [2.078, 7.654, 0.204], [9.62, 7.155, 4.738], [2.894, 4.656, 9.885], [5.246, 8.268, 11.046], [4.265, 12.697, 12.164], [3.056, 10.757, 8.997], [8.826, 5.323, 11.864], [12.65, 3.733, 11.34], [1.559, 1.002, 9.41], [9.213, 8.671, 0.056], [7.053, 0.56, 5.492], [5.154, 3.793, 5.356], [7.189, 11.852, 0.399], [2.424, 11.177, 1.981], [8.764, 2.733, 9.734], [11.88, 1.914, 6.699], [10.918, 5.243, 7.86], [6.818, 2.41, 0.083], [4.5, 7.764, 7.261], [0.567, 0.848, 0.272], [9.073, 10.1, 7.25], [12.859, 9.937, 10.309], [7.745, 6.529, 8.295]]}}, "run_times": ["a learned potential's quench at 0.5 K/ps in LAMMPS, 4 melts to a run, 4 runs (400 atoms): 6,280 to 6,786 s each on 4 vCPUs (AMD EPYC).", "a learned potential's quench of 6 small cells in LAMMPS (81 atoms): 283 s on 4 vCPUs (AMD EPYC).", "r²SCAN-D3 relaxation, 6 runs (81 to 83 atoms): 111 to 457 s each on 16 vCPUs (AMD EPYC, Intel Xeon).", "r²SCAN-D3 single point, 6 runs (81 to 83 atoms): 11 to 26 s each on 16 vCPUs (AMD EPYC, Intel Xeon).", "HSE06 single point, 6 runs (81 to 83 atoms): 32 to 106 s each on 16 vCPUs (AMD EPYC, Intel Xeon)."]}